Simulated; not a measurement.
{"material": "P6₃mc MoN(11-20) on Pcca BiGaO₃(010)", "family": "metals on semiconductors and insulators", "design": {"substrate": "BiGaO3", "film": "MoN", "fit": 1}, "method": "One abrupt interface between two stoichiometric slabs in vacuum, at 0 K, with the film strained to the substrate. Indices are on the axes of each space group's standard setting. Each crystal was relaxed beforehand in r²SCAN+rVV10 in VASP. The learned potential PET-MAD ranked its faces and endings, and with D3 chose the arrangement, and but for magnetic metals and some other magnets set the film's thinning and inner displacements and each slab's far face, which DFT holds as they are. r²SCAN+rVV10 in our DFT code (PAW, 480 eV, dipole correction) relaxed up to 6 Å on each side of the interface, and the same atoms of each slab alone, for up to three pairs of endings. The values are those of the pair with the highest work of separation less the cost of its two cuts, which is the potential's less what the bare slabs gain in DFT. Band edges are those of the unstrained bulk crystals in HSE06, plus any spin–orbit shift from r²SCAN in VASP, lined up by the atoms' potentials in each slab's middle, and followed to the interface along any field there.", "check_against_measurements": {"summary": "The barriers were compared with published measurements on 249 pairs, whatever face was measured and with a pair's two barriers related by its measured gap, and were 0.45 eV off for electrons and 0.53 for holes (root mean square), with the largest misses on wide gaps. Their differences between two substrates under one metal beat predicting none, though for electrons only narrowly without the gaps of over 5 eV, but those between two metals on one substrate didn't: they were 0.44 eV off against 0.38, though 70% of those measured at 0.2 eV or more had the right sign. The works were compared with those of 62 pairs, mostly from liquid drops on ceramics or glass and then raised by 28% (the median by which the solid metals' calculated surface energies exceed their liquids' measured surface tensions), and were 0.76 J/m² too high on average, most of all on nitrides, SiC and diamond, and their differences were worse than predicting none (1.04 against 0.54 J/m²). The dipole is unchecked. Where two metals' barriers were calculated to differ by 0.65 eV or more, the measured difference was typically a third of that, so a ranking of metals is the calculation's, and may not hold in real contacts. The 25 electron barriers that were calculated at 0.6 eV or less, with 1.5 eV or more for holes, were 0.5 eV too low on average. About a fifth of the library was added after this comparison: most of its magnets, ordered alloys and semimetals, every crystal of over 24 atoms, and those with Pr, Nd or a noble gas. Eleven electron barriers with those metals, seven of them Cr's, were then 0.77 eV off, or 0.43 without Cr on BN, which was 2.2 eV too low. Three more were stopped unfinished.", "properties": {"electron barrier": {"bar": "missed, with an error in a change of substrate of 0.63 eV, against a bar of 0.40 and 1.31 for predicting no change", "least_change_taken_as_resolved": "0.65 eV"}, "hole barrier": {"bar": "missed, with an error in a change of substrate of 0.80 eV, against a bar of 0.40 and 1.71 for predicting no change", "least_change_taken_as_resolved": "0.8 eV"}}, "failed": {"a barrier's change between two metals on one substrate": "an error of 0.44 eV, against a bar of 0.40 and 0.38 for predicting no change", "work of separation": "an error in a change of 1.04 J/m², against a bar of 0.45 and 0.54 for predicting no change"}}, "known_limit": "Against measurements of liquid metals on crystals with a gap, this method's works of separation did worse than predicting no change. They are those of ideal, clean faces, and can be many times the measured ones, above all on diamond, SiC and nitrides.", "warnings": ["Nothing tests how far the two crystals would react in time, or whether this interface could be grown. Other faces, endings or oxygen contents can give very different values."], "caution": "Some of these results are doubtful; see the notes after them.", "substrate": {"formula": "BiGaO3", "space_group": "Pcca", "lattice_lengths_A": [5.413, 5.143, 9.878], "face": "(010)", "cells_in_the_ending": 1, "outer_planes_before_relaxing": "Bi₂, O₄ at 1.2 Å, O₂ at 1.9 Å, Ga₄ at 2.6 Å (the cut goes through a plane of Bi₄, and leaves it partly filled, with Bi₂)", "on_the_relaxed_bare_face": "each element's outermost atom lies at a depth of 0.0 Å for Bi, 0.7 Å for O and 2.2 Å for Ga", "hse06_gap_eV": 2.94, "r2scan_rvv10_gap_without_spin_orbit_coupling_eV": 2.34, "spin_orbit_coupling_included": true, "bare_ionisation_energy_eV": 5.41, "bare_electron_affinity_eV": 2.47}, "film": {"formula": "MoN", "space_group": "P6_3mc", "lattice_lengths_A": [5.733, 5.733, 5.637], "face": "(11-20)", "cells_in_the_ending": 1, "outer_planes_before_relaxing": "Mo₄N₄, Mo₄N₄ at 1.5 Å, Mo₄N₄ at 3.0 Å", "on_the_relaxed_bare_face": "each element's outermost atom lies at a depth of 0.0 Å for N and 0.1 Å for Mo", "note": "The lattice lengths are the unstrained crystal's, and the bare levels the strained film's.", "bare_work_function_eV": 4.05}, "fit": "1 cell of MoN(11-20) on 1 of BiGaO₃(010), with [0001] along [100], in 53.5 Å² and 160 atoms; the film is strained by −0.5% and −4.0% in the plane and +2.9% along its normal", "values": {"electron_barrier_eV": 0.54, "hole_barrier_eV": 2.4, "work_of_separation_J_per_m2": 1.33, "shortest_distance_across_A": 1.73, "interface_dipole_eV": 1.05}, "standard_errors": {}, "definitions": {"electron_barrier_eV": "The substrate's conduction edge less the Fermi level.", "hole_barrier_eV": "The Fermi level less the substrate's valence edge.", "work_of_separation_J_per_m2": "The energy to part the interface into two relaxed slabs, with the film still strained.", "shortest_distance_across_A": "The shortest distance between an atom of the substrate and one of the film.", "interface_dipole_eV": "How far joining raises the film's levels against the substrate's, from where a common vacuum level puts them."}, "search": ["the learned potential PET-MAD, with D3's dispersion, relaxed 30 placings of 3 pairs of endings, and has a work of separation of 1.36 J/m² for this one", "BiGaO₃ ends, before relaxing and in one cell of its face, in Bi₂, O₄ at 1.2 Å, O₂ at 1.9 Å, Ga₄ at 2.6 Å (the cut goes through a plane of Bi₄, and leaves it partly filled, with Bi₂)", "MoN ends, before relaxing and in one cell of its face, in Mo₄N₄, Mo₄N₄ at 1.5 Å, Mo₄N₄ at 3.0 Å"], "other_endings": ["in the same DFT with MoN ending in Mo₂N₂, Mo₄N₄ at 1.5 Å, Mo₄N₄ at 3.0 Å (the cut goes through a plane of Mo₄N₄, and leaves it partly filled, with Mo₂N₂), which ranks 0.17 J/m² behind: electron barrier 0.76 eV, hole barrier 2.18 eV, dipole +1.15 eV and work of separation 1.23 J/m², with a bare work function of 4.38 eV for MoN and Mo–O nearest across (its joined cell's furthest atom, of Bi, moved 1.25 Å; less sure, for a rearranged joined cell)", "in the same DFT with MoN ending in Mo₄N₄, Mo₄N₄ at 1.4 Å, Mo₄N₄ at 2.9 Å, which ranks 0.17 J/m² behind: electron barrier 0.12 eV, hole barrier 2.82 eV, dipole +1.54 eV and work of separation 1.17 J/m², with a bare work function of 4.12 eV for MoN and Mo–O nearest across (its joined cell's furthest atom, of O, moved 1.15 Å)"], "bonding": "shortest distance across 1.73 Å (Mo–O, the film's atom first); contacts within 1.17 times their covalent radii and 0.7 Å of both atoms' shortest: Mo–O 3.7 per nm² at 1.73 Å, N–Bi 3.7 per nm² at 2.52–2.53 Å, Mo–Bi 3.7 per nm² at 2.97–2.98 Å", "structure": {"cell_A": [[5.413, 0.0, 0.0], [0.0, 9.878, 0.0], [0.0, 0.0, 50.4]], "symbols": "Bi Bi O O O O O O Ga Ga Ga Ga O O O O O O Bi Bi Bi Bi O O O O O O Ga Ga Ga Ga O O O O O O Bi Bi Bi Bi O O O O O O Ga Ga Ga Ga O O O O O O Bi Bi Bi Bi O O O O O O Ga Ga Ga Ga O O O O O O Bi Bi Mo Mo Mo Mo N N N N Mo Mo N N N N Mo Mo Mo Mo Mo Mo N N N N Mo Mo N N N N Mo Mo Mo Mo Mo Mo N N N N Mo Mo N N N N Mo Mo Mo Mo Mo Mo N N N N Mo Mo N N N N Mo Mo Mo Mo Mo Mo N N N N Mo Mo N N N N Mo Mo", "substrate_atoms": 80, "positions_from_the_learned_potential_A": [[4.05, 8.76, 7.67], [4.07, 3.83, 7.66], [3.37, 0.68, 8.36], [0.55, 9.03, 8.36], [4.76, 5.62, 8.35], [2.16, 4.09, 8.36], [3.08, 7.74, 9.31], [5.04, 2.81, 9.31], [4.22, 6.34, 9.93], [1.31, 3.54, 9.85], [1.4, 8.48, 9.85], [3.9, 1.41, 9.93], [2.5, 2.38, 10.69], [0.21, 7.32, 10.68], [2.17, 9.43, 11.25], [4.88, 0.55, 11.23], [0.54, 4.49, 11.25], [3.24, 5.49, 11.23], [4.05, 8.8, 12.44], [1.33, 1.16, 12.46], [1.37, 6.1, 12.46], [4.07, 3.86, 12.45], [3.22, 0.5, 13.64], [0.51, 9.37, 13.64], [4.9, 5.44, 13.64], [2.19, 4.44, 13.64], [2.71, 7.41, 14.31], [0.0, 2.47, 14.31], [4.06, 6.33, 15.02], [1.35, 3.55, 15.02], [1.35, 8.49, 15.02], [4.06, 1.39, 15.02], [2.71, 2.47, 15.74], [0.0, 7.41, 15.74], [2.19, 9.37, 16.41], [4.9, 0.5, 16.41], [0.51, 4.44, 16.41], [3.22, 5.44, 16.41], [4.06, 8.75, 17.6], [1.35, 1.13, 17.6], [1.35, 6.06, 17.6], [4.06, 3.81, 17.6], [3.22, 0.5, 18.78], [0.51, 9.37, 18.78], [4.9, 5.44, 18.78], [2.19, 4.44, 18.78], [2.71, 7.41, 19.45], [0.0, 2.47, 19.45], [4.06, 6.33, 20.17], [1.35, 3.55, 20.17], [1.35, 8.49, 20.17], [4.06, 1.39, 20.17], [2.71, 2.47, 20.88], [0.0, 7.41, 20.88], [2.19, 9.37, 21.55], [4.9, 0.5, 21.55], [0.51, 4.44, 21.55], [3.22, 5.44, 21.55], [4.03, 8.76, 22.75], [1.39, 1.07, 22.75], [1.32, 6.01, 22.75], [4.09, 3.82, 22.75], [3.43, 0.6, 23.96], [0.55, 9.15, 23.75], [4.69, 5.54, 23.95], [2.15, 4.21, 23.75], [2.5, 7.54, 24.83], [0.2, 2.61, 24.82], [3.69, 6.26, 25.41], [1.81, 3.42, 25.39], [0.89, 8.35, 25.38], [4.43, 1.32, 25.41], [2.81, 2.04, 26.15], [5.3, 6.98, 26.15], [3.05, 7.61, 27.63], [0.14, 0.04, 26.32], [5.06, 2.63, 27.61], [2.56, 4.98, 26.33], [1.94, 0.47, 27.54], [0.75, 5.41, 27.54], [2.71, 4.79, 42.52], [0.0, 4.73, 42.52], [5.35, 9.72, 42.52], [2.65, 9.67, 42.52], [1.26, 1.36, 42.73], [3.97, 8.16, 42.74], [1.39, 6.3, 42.73], [4.09, 3.22, 42.73], [2.68, 2.29, 41.63], [5.38, 7.23, 41.63], [4.08, 5.61, 41.24], [1.38, 3.91, 41.24], [3.98, 0.67, 41.24], [1.27, 8.85, 41.24], [2.68, 7.23, 41.19], [5.38, 2.29, 41.19], [2.69, 9.59, 39.82], [5.39, 9.81, 39.81], [5.37, 4.65, 39.81], [2.67, 4.87, 39.81], [1.18, 6.43, 39.86], [3.89, 3.09, 39.86], [1.47, 1.49, 39.86], [4.17, 8.03, 39.86], [2.68, 7.23, 38.54], [5.38, 2.29, 38.54], [4.04, 0.62, 38.35], [1.33, 8.91, 38.35], [4.02, 5.56, 38.36], [1.31, 3.97, 38.35], [2.68, 2.29, 38.22], [5.39, 7.23, 38.21], [2.68, 4.63, 36.89], [5.38, 4.9, 36.88], [5.38, 9.56, 36.88], [2.67, 9.85, 36.88], [1.17, 1.49, 36.88], [3.87, 8.04, 36.88], [1.48, 6.43, 36.88], [4.18, 3.1, 36.88], [2.68, 2.29, 35.57], [5.39, 7.24, 35.57], [4.03, 5.57, 35.41], [1.33, 3.96, 35.41], [4.03, 0.63, 35.4], [1.32, 8.9, 35.4], [2.68, 7.23, 35.24], [5.39, 2.3, 35.24], [2.7, 9.56, 33.94], [5.41, 9.84, 33.92], [5.37, 4.62, 33.95], [2.65, 4.9, 33.92], [1.16, 6.43, 33.95], [3.87, 3.11, 33.95], [1.49, 1.49, 33.95], [4.19, 8.05, 33.95], [2.68, 7.23, 32.64], [5.39, 2.29, 32.64], [4.03, 0.62, 32.48], [1.34, 8.9, 32.47], [4.04, 5.56, 32.48], [1.31, 3.96, 32.47], [2.7, 2.3, 32.34], [5.37, 7.24, 32.34], [2.68, 4.64, 31.0], [5.35, 4.9, 30.95], [5.39, 9.58, 30.99], [2.71, 9.84, 30.96], [1.19, 1.46, 31.06], [3.86, 8.04, 30.98], [1.46, 6.4, 31.06], [4.2, 3.11, 30.98], [2.57, 2.31, 29.8], [0.08, 7.25, 29.79], [4.01, 5.68, 29.61], [1.26, 3.9, 29.65], [4.05, 0.74, 29.61], [1.39, 8.84, 29.64], [2.71, 7.2, 29.27], [5.36, 2.26, 29.27]], "relaxed_positions_A": [[4.05, 8.76, 7.67], [4.07, 3.83, 7.66], [3.37, 0.68, 8.36], [0.55, 9.03, 8.36], [4.76, 5.62, 8.35], [2.16, 4.09, 8.36], [3.08, 7.74, 9.31], [5.04, 2.81, 9.31], [4.22, 6.34, 9.93], [1.31, 3.54, 9.85], [1.4, 8.48, 9.85], [3.9, 1.41, 9.93], [2.5, 2.38, 10.69], [0.21, 7.32, 10.68], [2.17, 9.43, 11.25], [4.88, 0.55, 11.23], [0.54, 4.49, 11.25], [3.24, 5.49, 11.23], [4.05, 8.8, 12.44], [1.33, 1.16, 12.46], [1.37, 6.1, 12.46], [4.07, 3.86, 12.45], [3.22, 0.5, 13.64], [0.51, 9.37, 13.64], [4.9, 5.44, 13.64], [2.19, 4.44, 13.64], [2.71, 7.41, 14.31], [0.0, 2.47, 14.31], [4.06, 6.33, 15.02], [1.35, 3.55, 15.02], [1.35, 8.49, 15.02], [4.06, 1.39, 15.02], [2.71, 2.47, 15.74], [0.0, 7.41, 15.74], [2.19, 9.37, 16.41], [4.9, 0.5, 16.41], [0.51, 4.44, 16.41], [3.22, 5.44, 16.41], [4.06, 8.75, 17.6], [1.35, 1.13, 17.6], [1.35, 6.06, 17.6], [4.06, 3.81, 17.6], [3.22, 0.5, 18.78], [0.51, 9.37, 18.78], [4.9, 5.44, 18.78], [2.19, 4.44, 18.78], [2.71, 7.41, 19.45], [0.0, 2.47, 19.45], [4.06, 6.33, 20.17], [1.35, 3.55, 20.17], [1.35, 8.49, 20.17], [4.06, 1.39, 20.17], [2.71, 2.47, 20.88], [0.0, 7.41, 20.88], [2.19, 9.37, 21.55], [4.9, 0.5, 21.55], [0.51, 4.44, 21.55], [3.22, 5.44, 21.55], [4.03, 8.76, 22.75], [1.38, 1.06, 22.76], [1.32, 6.0, 22.76], [4.09, 3.82, 22.75], [3.42, 0.6, 23.94], [0.57, 9.14, 23.75], [4.69, 5.54, 23.94], [2.14, 4.2, 23.74], [2.52, 7.55, 24.85], [0.18, 2.62, 24.84], [3.73, 6.28, 25.42], [1.79, 3.42, 25.38], [0.91, 8.36, 25.39], [4.39, 1.34, 25.42], [2.77, 2.04, 26.13], [5.34, 6.98, 26.13], [3.16, 7.69, 27.7], [0.07, 0.04, 26.3], [4.95, 2.73, 27.68], [2.62, 4.97, 26.3], [1.83, 0.45, 27.59], [0.86, 5.39, 27.59], [2.71, 4.79, 42.48], [0.0, 4.74, 42.48], [5.36, 9.73, 42.48], [2.65, 9.68, 42.48], [1.26, 1.36, 42.69], [3.97, 8.17, 42.69], [1.39, 6.3, 42.69], [4.1, 3.22, 42.69], [2.68, 2.29, 41.59], [5.39, 7.23, 41.59], [4.08, 5.61, 41.2], [1.38, 3.91, 41.2], [3.98, 0.67, 41.2], [1.27, 8.85, 41.2], [2.68, 7.23, 41.15], [5.39, 2.29, 41.15], [2.69, 9.6, 39.77], [5.4, 9.81, 39.77], [5.37, 4.66, 39.77], [2.67, 4.87, 39.77], [1.18, 6.44, 39.82], [3.89, 3.09, 39.82], [1.47, 1.5, 39.82], [4.17, 8.03, 39.82], [2.68, 7.23, 38.5], [5.39, 2.3, 38.5], [4.04, 0.62, 38.31], [1.33, 8.91, 38.31], [4.02, 5.56, 38.31], [1.32, 3.97, 38.31], [2.68, 2.3, 38.18], [5.39, 7.24, 38.17], [2.68, 4.63, 36.85], [5.39, 4.91, 36.84], [5.38, 9.56, 36.84], [2.67, 9.85, 36.84], [1.17, 1.49, 36.84], [3.88, 8.04, 36.84], [1.48, 6.43, 36.84], [4.18, 3.1, 36.84], [2.69, 2.29, 35.53], [5.39, 7.24, 35.53], [4.03, 5.57, 35.37], [1.33, 3.96, 35.37], [4.03, 0.63, 35.36], [1.32, 8.9, 35.36], [2.69, 7.23, 35.2], [5.39, 2.3, 35.2], [2.69, 9.57, 33.91], [5.4, 9.84, 33.88], [5.38, 4.63, 33.92], [2.67, 4.9, 33.89], [1.18, 6.43, 33.91], [3.89, 3.11, 33.91], [1.47, 1.49, 33.91], [4.18, 8.05, 33.9], [2.68, 7.24, 32.6], [5.39, 2.3, 32.6], [4.03, 0.65, 32.47], [1.34, 8.89, 32.45], [4.04, 5.58, 32.47], [1.32, 3.96, 32.45], [2.69, 2.29, 32.29], [5.38, 7.23, 32.29], [2.68, 4.66, 31.01], [5.37, 4.9, 30.99], [5.39, 9.59, 31.0], [2.7, 9.84, 30.99], [1.21, 1.47, 31.0], [3.89, 8.06, 30.96], [1.45, 6.41, 30.99], [4.18, 3.12, 30.96], [2.62, 2.33, 29.75], [0.04, 7.28, 29.75], [4.0, 5.67, 29.64], [1.3, 3.92, 29.6], [4.08, 0.73, 29.64], [1.36, 8.86, 29.59], [2.76, 7.24, 29.32], [5.32, 2.3, 29.31]], "largest_force_eV_per_A": 0.069}, "notes_on_the_results": {"warnings": ["BiGaO₃'s bare levels, and so the dipole, are those of its partly filled plane, and may be far from a real surface's. So may the line-up, where the crystals hardly bond.", "The joined cell has rearranged, moving an atom of O in BiGaO₃ by 2.2 Å, and another search could end elsewhere.", "The crystals have begun to react or mix, and the values include that. These atoms have lost at least half of their shortest bonds to their own crystal, and are bonded to the other: 2 O of BiGaO₃ (from Ga to Mo)."]}, "run_times": ["structure search with the learned potential PET-MAD and D3 (160 atoms): 562 s on 16 vCPUs (Intel Xeon).", "r²SCAN+rVV10 potentials and edges of a bulk crystal in our DFT code (20 atoms): 7 s on 16 vCPUs (AMD EPYC).", "HSE06 band edges of a bulk crystal in our DFT code (20 atoms): 26 s on 60 vCPUs (AMD EPYC).", "r²SCAN+rVV10 relaxation of a slab in our DFT code, 7 runs (80 to 160 atoms): 56 to 743 s each on 16 vCPUs (AMD EPYC, Intel Xeon).", "r²SCAN+rVV10 single point of a slab in our DFT code, 3 runs (160 atoms): 242 to 375 s each on 60 vCPUs (Intel Xeon).", "r²SCAN+rVV10 single point of a slab in our DFT code, 4 runs (80 atoms): 60 to 148 s each on 16 vCPUs (AMD EPYC, Intel Xeon)."]}